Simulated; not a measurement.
{"reaction": "Nb((CH3)3CN)(N(CH3)2)3 + SiH2Cl2 → Nb((CH3)3CN)(N(CH3)2)2(SiHCl2) + HN(CH3)2", "what": "Silylation in the gas: the SiHCl2 of SiH2Cl2 takes the place of N(CH3)2 on Nb, and that leaves with its H.", "abbreviations": {"(CH3)3CN": "tert-butylimido, bound by N"}, "about": "One reaction of two uncharged molecules in the gas. The first is a precursor for atomic layer or chemical vapour deposition, a fragment of one or the product of its earlier exchanges, and the other a co-reactant, etchant, by-product or radical that it may meet. Such reactions run where doses overlap, and are only analogues of those on a surface. The reaction was listed by rule, so the same pair may react faster in another way, and its molecules may never have been made. Each is taken as a monomer, though some, such as BH3 and many of Al's, dimerise. Formulas show which atoms are joined, and no multiple bonds.", "method": {"program": "PySCF 2.15.1, in Gaussian basis sets with density fitting. Elements beyond Kr have scalar-relativistic core potentials, and lighter ones no relativity.", "search": "The learned potential OrbMol-v2 searched each molecule's shapes, conformers and spins. It sought the path from random guesses with the bonds half made, and by drawing the free molecules together, and followed each saddle down on both sides. Isomers of one complex are taken to interconvert freely.", "structures": "The lowest few forms of each molecule and the lowest path's saddles were relaxed in ωB97X-D3(BJ), in def2-TZVP with def2-SVP on C and H. So were that path's intermediates, and the reactants' complex and the deepest one where the potential binds them by over 34 kJ/mol, in one whole spin. That functional also gave the harmonic vibrations (by finite differences), the dipoles, the Mayer bond orders and the Hirshfeld charges, whose free atoms are spherical, spin-restricted Hartree–Fock ones.", "energies": "Single points on those structures in def2-TZVPD, with no counterpoise correction. ωB97M-V is the main method, and each molecule has the spin that is lowest in it. Open shells are unrestricted, and so is a singlet saddle, pair's complex or molecule with a partly filled d shell, where ωB97X-D3(BJ) finds that lower. Those states were tested for stability only in that functional, from which the others start. The d⁰ molecules of Cr, Ru and Os were tested too, unless a doubt says otherwise, but are taken as open shells only where all four functionals prefer that by 8 kJ/mol or more, since exact exchange favours it. Other singlet molecules are restricted and untested. r²SCAN has no exact exchange, and usually puts barriers too low. Spin–orbit coupling is left out, but for the levels of free O, OH and halogen atoms, which are from separate first-order PBE0 runs in our DFT code.", "thermal_terms": "Ideal gases at 1 bar, of rigid rotors with unscaled harmonic vibrations, each in one conformer. The entropy of modes under about 100 cm⁻¹ is damped by Grimme's formula. All the methods share these terms."}, "known_errors": ["Against measurements on small molecules, ωB97M-V missed three of our five marks. Its reaction enthalpies are off by 7 kJ/mol on average (8%) in 27 cases with no transition metal, which passed, and by 20 (24%) in 14 with one, which missed. Its 16 rates of abstraction are off threefold on average, which passed. Its 12 other rates are off twentyfold, and their changes between like cases by 106%, which missed. The worst are its only two of transition metals: Ti(NMe2)4 with NH3 is ten million times too slow, for no known reason, and Fe(CO)4 with H2, which changes spin, 20,000 times too fast. Its 20 activation energies are off by 7 kJ/mol (42%), which missed. In that order CCSD(T), which lacks that Ti case, is off by 6%, 16%, elevenfold, eightfold and 21%. Four more cases have no calculated rate. Nearly all the rates are of silanes and germanes, and none is of Mo, W, Ru, Rh or Ir, nor of an exchange between centres, a silylation, an addition to an oxo or a transfer of O.", "In 47 random cases with a rate, most of them small, a separate search from other random starts gave one over ten times higher in 1 (2%), by 300,000 times, and over ten times lower in 2.", "DFT refines only the potential's lowest saddle for a stage, unless that fails. "], "molecules": {"Nb((CH3)3CN)(N(CH3)2)3": {"spin": "singlet", "reacting_bonds": ["Nb–N 2.00 Å, order 0.85"], "charges_e": ["Nb +0.78"], "dipole_D": 0.88, "symmetry_number": 3}, "SiH2Cl2": {"spin": "singlet", "reacting_bonds": ["H–Si 1.47 Å, order 0.94"], "dipole_D": 1.23, "symmetry_number": 2}, "Nb((CH3)3CN)(N(CH3)2)2(SiHCl2)": {"spin": "singlet", "reacting_bonds": ["Nb–Si 2.57 Å, order 0.83"], "charges_e": ["Nb +0.66"], "dipole_D": 4.52, "symmetry_number": 1}, "HN(CH3)2": {"spin": "singlet", "reacting_bonds": ["H–N 1.01 Å, order 0.98"], "dipole_D": 1.07, "symmetry_number": 1}}, "reaction_enthalpy_at_298_K_kJ_mol": {"ωB97M-V": 45.5, "PW6B95-D3(BJ)": 39.0, "PBE0-D3(BJ)": 33.7, "r²SCAN-D4": 48.6, "range": "14.9 kJ/mol, 36% of their mean size", "signs": "agree"}, "of_which_zero_point_kJ_mol": 8.8, "reaction_entropy_at_298_K_J_mol_K": 18.4, "ωB97M-V_reaction_free_energy_at_1_bar_kJ_mol": {"100 °C": 39.3, "200 °C": 38.5, "300 °C": 37.9, "400 °C": 37.4}, "paths": [{"whole_spin": "singlet", "tries": 284, "path": "The lowest found, which DFT didn't confirm whole, so it has no rate. A lower one may exist.", "stages": [{"saddle_between": "the reactants' complex and an intermediate that of the reacting bonds has only the old Nb–N and the new H–N, by descents on the potential, whose saddle is like this one", "imaginary_mode_cm-1": "1087i", "enthalpy_over_the_free_reactants_at_298_K_kJ_mol": {"ωB97M-V": 70.6, "PW6B95-D3(BJ)": 67.6, "PBE0-D3(BJ)": 49.2, "r²SCAN-D4": 56.1, "range": "21.4 kJ/mol, 35% of their mean size", "signs": "agree"}, "of_which_zero_point_kJ_mol": -3.0, "entropy_at_298_K_J_mol_K": -159.6, "parting": ["Nb–N 2.12 Å, order 0.57", "H–Si 1.86 Å, order 0.76"], "forming": ["Nb–Si 4.29 Å, order 0.03", "H–N 1.32 Å, order 0.31"], "charge_on_the_first_reactants_atoms_e": 0.33, "structure_Å": "Nb 0.00 0.00 0.00; C 0.94 2.03 -3.29; H 1.31 2.24 -4.31; H 1.50 2.65 -2.58; H -0.12 2.33 -3.25; C 1.10 0.55 -2.94; C 0.31 -0.32 -3.94; H -0.76 -0.07 -3.90; H 0.43 -1.39 -3.71; H 0.66 -0.15 -4.97; C 2.58 0.15 -2.96; H 3.14 0.75 -2.22; H 3.02 0.33 -3.96; H 2.70 -0.91 -2.71; N 0.58 0.33 -1.61; C -2.57 -1.21 0.92; H -3.54 -0.86 0.52; H -2.30 -0.56 1.76; H -2.71 -2.23 1.34; N -1.55 -1.21 -0.12; C -1.90 -2.08 -1.22; H -1.13 -2.04 -2.01; H -1.99 -3.13 -0.88; H -2.87 -1.79 -1.68; C 1.94 -2.31 0.29; H 1.05 -2.83 -0.12; H 2.63 -2.08 -0.54; H 2.44 -3.00 0.99; N 1.52 -1.09 0.98; C 2.66 -0.34 1.51; H 2.32 0.58 2.00; H 3.21 -0.95 2.25; H 3.37 -0.07 0.70; C -0.21 3.10 0.47; H -1.19 3.61 0.63; H 0.04 3.15 -0.59; H 0.55 3.67 1.04; N -0.26 1.72 0.90; C -0.60 1.55 2.31; H 0.13 2.08 2.96; H -1.61 1.92 2.55; H -0.56 0.49 2.61; Cl -1.34 -1.57 4.43; Si 0.17 -2.62 3.40; H 0.83 -3.35 4.52; H 0.95 -1.61 2.05; Cl -0.86 -4.19 2.43"}, {"no_saddle_in_DFT": "The potential has one between an intermediate and the products' complex. Its run crashed, or ran out of time or memory."}], "lowest_complexes_found": [{"what": "the reactants' complex", "enthalpy_over_the_free_reactants_at_298_K_kJ_mol": {"ωB97M-V": -45.0, "PW6B95-D3(BJ)": -46.5, "PBE0-D3(BJ)": -43.8, "r²SCAN-D4": -37.1, "range": "9.4 kJ/mol, 22% of their mean size", "signs": "agree"}, "entropy_at_298_K_J_mol_K": -195.2, "parting": ["Nb–N 2.19 Å, order 0.48", "H–Si 1.48 Å, order 0.94"], "forming": ["Nb–Si 3.34 Å, order 0.05", "H–N 2.43 Å, order 0.00"], "other_bonds_between_the_two": ["Nb–Cl 2.85 Å, order 0.37", "N–Si 1.97 Å, order 0.63"], "charge_on_the_first_reactants_atoms_e": 0.24}, {"what": "the products' complex", "enthalpy_over_the_free_reactants_at_298_K_kJ_mol": {"ωB97M-V": -35.3, "PW6B95-D3(BJ)": -38.2, "PBE0-D3(BJ)": -44.4, "r²SCAN-D4": -27.3, "range": "17.1 kJ/mol, 47% of their mean size", "signs": "agree"}, "entropy_at_298_K_J_mol_K": -179.2, "parting": ["Nb–N 2.37 Å, order 0.36", "H–Si 2.84 Å, order 0.00"], "forming": ["Nb–Si 2.61 Å, order 0.85", "H–N 1.02 Å, order 0.92"], "charge_on_the_first_reactants_atoms_e": 0.2}]}], "doubts": ["Some of these results are doubtful; see the notes after them."], "notes_on_the_results": {"doubts": ["On the potential the singlet saddle's descent towards the reactants stops in a strained form, about 56 kJ/mol over them. The way between the two wasn't sought, so the barrier may be higher."]}, "run_times": ["search over shapes, conformers and spins, with the learned potential OrbMol-v2, 2 runs (37 to 42 atoms): 111 to 233 s each on 16 vCPUs (AMD EPYC, Intel Xeon).", "ωB97X-D3(BJ) relaxations and vibrations, and single points in four functionals, in PySCF, 2 runs (37 to 42 atoms): 4,517 to 8,097 s each on 32 vCPUs (AMD EPYC).", "search over shapes, conformers and spins, with the learned potential OrbMol-v2, 2 runs (5 to 10 atoms): 13 to 25 s each on 4 vCPUs (AMD EPYC, Intel Xeon).", "ωB97X-D3(BJ) relaxations and vibrations, and single points in four functionals, in PySCF, 2 runs (5 to 10 atoms): 66 to 95 s each on 4 vCPUs (AMD EPYC).", "search for a reaction's path, with the learned potential OrbMol-v2 (47 atoms): 3,238 s on 16 vCPUs (Intel Xeon).", "ωB97X-D3(BJ) saddle search and vibrations, and single points in four functionals, in PySCF (47 atoms): 20,910 s on 32 vCPUs (AMD EPYC).", "a saddle search in PySCF, with no result as it passed its time limit: 60,004 s on 32 vCPUs (AMD EPYC).", "a saddle search in PySCF, with no result as it passed its time limit: 60,004 s on 60 vCPUs (AMD EPYC).", "ωB97X-D3(BJ) relaxation of a complex, its vibrations, and single points in four functionals, in PySCF, 3 runs (47 atoms): 16,175 to 27,575 s each on 32 vCPUs (AMD EPYC).", "search for a reaction's path, with the learned potential OrbMol-v2 (47 atoms): 3,539 s on 32 vCPUs (AMD EPYC)."]}